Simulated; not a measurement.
{"material": "F-43m GaN(110) on I-42d ZnSnSb₂(110)", "family": "junctions of semiconductors and insulators", "design": {"substrate": "ZnSnSb2", "film": "GaN F-43m", "fit": 1}, "method": "One abrupt interface between two stoichiometric slabs in vacuum, at 0 K, with the film strained to the substrate. Indices are on the axes of each space group's standard setting. Each crystal was relaxed beforehand in r²SCAN+rVV10 in VASP. The learned potential PET-MAD ranked its faces and endings, and with D3 chose the arrangement, and but for magnetic metals and some other magnets set the film's thinning and inner displacements and each slab's far face, which DFT holds as they are. r²SCAN+rVV10 in our DFT code (PAW, 480 eV, dipole correction) relaxed up to 6 Å on each side of the interface, and the same atoms of each slab alone, for up to three pairs of endings. The values are those of the pair with the highest work of separation less the cost of its two cuts, which is the potential's less what the bare slabs gain in DFT. Band edges are those of the unstrained bulk crystals in HSE06, plus any spin–orbit shift from r²SCAN in VASP, lined up by the atoms' potentials in each slab's middle, and followed to the interface along any field there.", "check_against_measurements": {"summary": "The valence offsets were compared with published measurements on 103 pairs, whatever face was measured, and the conduction offsets on 40, many of them derived from measured gaps. They were 0.91 and 0.93 eV off (root mean square). Half of the valence offsets were within 0.38 eV, but 19 missed by over 1 eV, and the worst by 3.9 eV. Sorted afterwards, those with a face that is said to be made neutral by a partly filled plane, or with a warning of a field, did no better than predicting no change, and those with a gap of over 6 eV were about 1.2 eV off. The work and the dipole are unchecked. About a fifth of the library was added after this comparison: most of its magnets, ordered alloys and semimetals, every crystal of over 24 atoms, and those with Pr, Nd or a noble gas.", "properties": {"valence offset": {"bar": "missed, with a mean error in a change of 0.92 eV, against a bar of 0.35 and 1.76 for predicting no change", "least_change_taken_as_resolved": "0.95 eV"}, "conduction offset": {"bar": "missed, with a mean error in a change of 0.70 eV, against a bar of 0.35 and 1.42 for predicting no change", "least_change_taken_as_resolved": "0.95 eV"}}}, "known_limit": "Our DFT code often warns that a k-mesh, which is shifted off Γ, lacks the crystal's symmetry. For 107 bulk crystals with that warning, the HSE06 gaps were within 0.1 eV of VASP's. Its effect on the slabs is untested.", "warnings": ["Nothing tests how far the two crystals would react in time, or whether this interface could be grown. Other faces, endings or oxygen contents can give very different values."], "caution": "Some of these results are doubtful; see the notes after them.", "substrate": {"formula": "ZnSnSb2", "space_group": "I-42d", "lattice_lengths_A": [6.287, 6.287, 12.616], "face": "(110)", "cells_in_the_ending": 1, "outer_planes_before_relaxing": "ZnSnSb₂, ZnSnSb₂ at 2.3 Å", "on_the_relaxed_bare_face": "each element's outermost atom lies at a depth of 0.0 Å for Sb, 0.8 Å for Sn and 0.8 Å for Zn", "hse06_gap_eV": 0.36, "r2scan_rvv10_gap_without_spin_orbit_coupling_eV": 0.23, "spin_orbit_coupling_included": true, "bare_ionisation_energy_eV": 4.61, "bare_electron_affinity_eV": 4.25}, "film": {"formula": "GaN", "space_group": "F-43m", "lattice_lengths_A": [4.497, 4.497, 4.497], "face": "(110)", "cells_in_the_ending": 1, "outer_planes_before_relaxing": "GaN, GaN at 1.6 Å", "on_the_relaxed_bare_face": "each element's outermost atom lies at a depth of 0.0 Å for N and 0.2 Å for Ga", "note": "The lattice lengths are the unstrained crystal's, and the bare levels the strained film's.", "hse06_gap_eV": 3.0, "r2scan_rvv10_gap_without_spin_orbit_coupling_eV": 2.14, "spin_orbit_coupling_included": true, "bare_ionisation_energy_eV": 6.65, "bare_electron_affinity_eV": 3.64}, "fit": "4 cells of GaN(110) on 1 of ZnSnSb₂(110), with [1-11] along [1-11], in 56.1 Å² and 136 atoms; the film is strained by −0.8% and −1.1% in the plane and +0.7% along its normal", "values": {"valence_offset_eV": -2.08, "conduction_offset_eV": 0.57, "work_of_separation_J_per_m2": 1.06, "shortest_distance_across_A": 2.05, "interface_dipole_eV": -0.04, "alignment": "straddling (type I), with the lower conduction edge in ZnSnSb₂ and the higher valence edge in ZnSnSb₂"}, "standard_errors": {}, "definitions": {"valence_offset_eV": "The film's valence edge less the substrate's.", "conduction_offset_eV": "The film's conduction edge less the substrate's.", "work_of_separation_J_per_m2": "The energy to part the interface into two relaxed slabs, with the film still strained.", "shortest_distance_across_A": "The shortest distance between an atom of the substrate and one of the film.", "interface_dipole_eV": "How far joining raises the film's levels against the substrate's, from where a common vacuum level puts them."}, "search": ["the learned potential PET-MAD, with D3's dispersion, relaxed 32 placings, and has a work of separation of 1.05 J/m² for this one", "ZnSnSb₂ ends, before relaxing and in one cell of its face, in ZnSnSb₂, ZnSnSb₂ at 2.3 Å", "GaN ends, before relaxing and in one cell of its face, in GaN, GaN at 1.6 Å"], "other_endings": [], "bonding": "shortest distance across 2.05 Å (N–Zn, the film's atom first); contacts within 1.17 times their covalent radii and 0.7 Å of both atoms' shortest: N–Zn 1.8 per nm² at 2.05 Å, N–Sn 1.8 per nm² at 2.21 Å, Ga–Sb 3.6 per nm² at 2.59–2.61 Å", "structure": {"cell_A": [[7.717, 0.0, 0.0], [-2.595, 7.268, 0.0], [0.0, 0.0, 53.76]], "symbols": "Sb Zn Sn Sb Sb Zn Sn Sb Sb Zn Sn Sb Sb Zn Sn Sb Sb Zn Sn Sb Sb Zn Sn Sb Sb Zn Sn Sb Sb Zn Sn Sb Sb Zn Sn Sb Sb Zn Sn Sb Ga N Ga N Ga N Ga N Ga N Ga N Ga N Ga N Ga N Ga N Ga N Ga N Ga N Ga N Ga N Ga N Ga N Ga N Ga N Ga N Ga N Ga N Ga N Ga N Ga N Ga N Ga N Ga N Ga N Ga N Ga N Ga N Ga N Ga N Ga N Ga N Ga N Ga N Ga N Ga N Ga N Ga N Ga N Ga N Ga N Ga N Ga N Ga N", "substrate_atoms": 40, "positions_from_the_learned_potential_A": [[3.66, 2.76, 6.91], [3.43, 0.21, 7.67], [6.1, 3.93, 7.67], [-1.46, 6.55, 6.87], [2.65, 6.46, 9.26], [-2.51, 7.2, 9.22], [2.55, 3.64, 9.36], [-0.06, 2.57, 9.52], [-1.38, 6.27, 11.45], [-1.3, 3.63, 11.59], [3.86, 0.0, 11.59], [3.92, 2.82, 11.71], [0.06, 2.82, 13.69], [2.56, 3.63, 13.81], [0.0, 0.0, 13.81], [2.48, 6.26, 13.93], [3.78, 2.63, 15.91], [1.26, 7.27, 16.03], [-1.3, 3.63, 16.03], [-1.24, 6.46, 16.15], [2.62, 6.46, 18.14], [0.0, 0.0, 18.26], [2.56, 3.63, 18.26], [-0.08, 2.63, 18.37], [-1.37, 6.26, 20.36], [-1.3, 3.63, 20.48], [3.86, 0.0, 20.48], [3.92, 2.82, 20.6], [0.09, 2.8, 22.52], [2.58, 3.6, 22.73], [-2.58, 7.25, 22.74], [2.5, 6.23, 22.77], [3.82, 2.59, 24.82], [1.24, 7.26, 24.8], [6.39, 3.67, 24.79], [-1.21, 6.45, 25.11], [2.62, 6.44, 26.8], [5.09, 7.21, 27.23], [2.48, 3.75, 27.06], [-0.02, 2.5, 26.93], [3.1, 4.51, 46.65], [2.33, 6.16, 46.89], [2.99, 1.62, 45.31], [2.33, 3.43, 45.26], [2.97, 4.35, 43.65], [4.91, 4.35, 43.67], [2.98, 1.61, 42.07], [2.33, 3.44, 42.07], [2.97, 4.34, 40.47], [4.9, 4.35, 40.47], [0.4, 3.43, 38.87], [2.33, 3.44, 38.87], [2.97, 4.34, 37.27], [2.33, 6.16, 37.27], [2.98, 1.61, 35.67], [2.33, 3.44, 35.67], [2.97, 4.34, 34.07], [4.9, 4.34, 34.08], [2.98, 1.62, 32.52], [2.34, 3.45, 32.44], [2.97, 4.37, 30.84], [4.89, 4.33, 30.91], [3.14, 1.73, 29.55], [2.32, 3.39, 29.22], [5.67, 2.7, 46.65], [4.91, 4.35, 46.89], [2.97, 7.08, 45.31], [4.91, 1.62, 45.26], [5.55, 2.53, 43.65], [-0.23, 2.54, 43.67], [2.96, 7.06, 42.07], [4.91, 1.62, 42.07], [5.55, 2.52, 40.47], [-0.24, 2.53, 40.47], [2.98, 1.61, 38.87], [4.91, 1.62, 38.87], [5.55, 2.52, 37.27], [4.9, 4.35, 37.27], [2.96, 7.06, 35.67], [4.91, 1.62, 35.67], [5.55, 2.52, 34.08], [-0.23, 2.53, 34.07], [2.97, 7.07, 32.48], [4.91, 1.62, 32.49], [5.57, 2.51, 30.89], [-0.23, 2.53, 30.89], [2.94, 7.14, 29.28], [4.94, 1.66, 29.31], [0.52, 6.33, 46.65], [2.35, 0.71, 46.89], [0.41, 3.44, 45.31], [-0.25, 5.25, 45.26], [0.4, 6.16, 43.65], [2.33, 6.17, 43.67], [0.4, 3.43, 42.07], [-0.24, 5.26, 42.07], [0.39, 6.16, 40.47], [2.33, 6.16, 40.47], [5.54, 5.25, 38.87], [-0.24, 5.26, 38.87], [0.39, 6.16, 37.27], [2.34, 0.71, 37.27], [0.4, 3.43, 35.67], [-0.24, 5.26, 35.67], [0.4, 6.16, 34.08], [2.33, 6.16, 34.07], [0.4, 3.44, 32.49], [-0.24, 5.26, 32.49], [0.41, 6.15, 30.88], [2.33, 6.17, 30.86], [0.34, 3.51, 29.32], [-0.23, 5.28, 29.32], [0.54, 0.88, 46.65], [-0.23, 2.53, 46.89], [5.55, 5.26, 45.31], [4.89, 7.07, 45.26], [0.41, 0.71, 43.65], [2.35, 0.72, 43.67], [5.54, 5.25, 42.07], [4.89, 7.07, 42.07], [0.41, 0.71, 40.47], [2.34, 0.71, 40.47], [2.96, 7.06, 38.87], [4.89, 7.07, 38.87], [0.41, 0.71, 37.27], [-0.24, 2.53, 37.27], [5.54, 5.25, 35.67], [4.89, 7.07, 35.67], [0.4, 0.71, 34.07], [2.34, 0.71, 34.08], [5.55, 5.26, 32.52], [4.9, 7.08, 32.45], [0.4, 0.72, 30.84], [2.33, 0.7, 30.9], [5.69, 5.38, 29.56], [4.89, 7.03, 29.24]], "relaxed_positions_A": [[3.66, 2.76, 6.91], [3.43, 0.21, 7.67], [6.1, 3.93, 7.67], [-1.46, 6.55, 6.87], [2.65, 6.46, 9.26], [-2.51, 7.2, 9.22], [2.55, 3.64, 9.36], [-0.06, 2.57, 9.52], [-1.38, 6.27, 11.45], [-1.3, 3.63, 11.59], [3.86, 0.0, 11.59], [3.92, 2.82, 11.71], [0.06, 2.82, 13.69], [2.56, 3.63, 13.81], [0.0, 0.0, 13.81], [2.48, 6.26, 13.93], [3.78, 2.63, 15.91], [1.26, 7.27, 16.03], [-1.3, 3.63, 16.03], [-1.24, 6.46, 16.15], [2.62, 6.46, 18.14], [0.0, 0.0, 18.26], [2.56, 3.63, 18.26], [-0.08, 2.63, 18.37], [-1.37, 6.26, 20.36], [-1.3, 3.63, 20.48], [3.86, 0.0, 20.48], [3.92, 2.82, 20.6], [0.09, 2.78, 22.53], [2.57, 3.61, 22.73], [-2.57, 7.23, 22.75], [2.49, 6.25, 22.78], [3.83, 2.61, 24.82], [1.22, 7.29, 24.76], [6.41, 3.68, 24.76], [-1.21, 6.45, 25.13], [2.56, 6.47, 26.81], [5.07, 7.2, 27.21], [2.51, 3.77, 27.04], [0.01, 2.51, 26.9], [3.1, 4.52, 46.66], [2.33, 6.17, 46.89], [2.99, 1.63, 45.31], [2.34, 3.44, 45.27], [2.98, 4.35, 43.65], [4.91, 4.36, 43.68], [2.98, 1.62, 42.07], [2.34, 3.45, 42.07], [2.97, 4.34, 40.47], [4.91, 4.35, 40.47], [0.4, 3.44, 38.87], [2.34, 3.45, 38.87], [2.97, 4.34, 37.27], [2.33, 6.17, 37.27], [2.98, 1.62, 35.67], [2.34, 3.45, 35.67], [2.97, 4.34, 34.06], [4.9, 4.35, 34.08], [2.98, 1.63, 32.51], [2.34, 3.45, 32.44], [2.97, 4.37, 30.83], [4.88, 4.34, 30.91], [3.13, 1.72, 29.54], [2.32, 3.39, 29.21], [5.68, 2.7, 46.66], [4.91, 4.35, 46.89], [2.97, 7.08, 45.31], [4.91, 1.62, 45.27], [5.56, 2.54, 43.65], [-0.23, 2.54, 43.68], [2.96, 7.07, 42.07], [4.92, 1.63, 42.07], [5.55, 2.53, 40.47], [-0.23, 2.54, 40.47], [2.98, 1.62, 38.87], [4.92, 1.63, 38.87], [5.55, 2.53, 37.27], [4.91, 4.35, 37.27], [2.96, 7.07, 35.67], [4.92, 1.63, 35.67], [5.55, 2.53, 34.08], [-0.23, 2.54, 34.07], [2.97, 7.07, 32.47], [4.92, 1.63, 32.5], [5.56, 2.52, 30.87], [-0.23, 2.53, 30.88], [2.93, 7.14, 29.28], [4.93, 1.67, 29.31], [0.52, 6.34, 46.66], [2.35, 0.72, 46.89], [0.41, 3.45, 45.31], [-0.24, 5.26, 45.27], [0.4, 6.17, 43.65], [2.34, 6.18, 43.68], [0.4, 3.44, 42.07], [-0.24, 5.26, 42.07], [0.39, 6.16, 40.47], [2.33, 6.17, 40.47], [5.54, 5.25, 38.87], [-0.24, 5.26, 38.87], [0.39, 6.16, 37.27], [2.35, 0.72, 37.27], [0.4, 3.44, 35.67], [-0.24, 5.26, 35.67], [0.4, 6.16, 34.08], [2.33, 6.17, 34.07], [0.4, 3.44, 32.48], [-0.24, 5.26, 32.49], [0.41, 6.15, 30.87], [2.33, 6.17, 30.87], [0.33, 3.5, 29.29], [-0.23, 5.28, 29.31], [0.54, 0.88, 46.66], [-0.23, 2.53, 46.89], [5.55, 5.26, 45.31], [4.9, 7.07, 45.27], [0.42, 0.72, 43.65], [2.35, 0.73, 43.68], [5.54, 5.25, 42.07], [4.9, 7.08, 42.07], [0.41, 0.71, 40.47], [2.35, 0.72, 40.47], [2.96, 7.07, 38.87], [4.9, 7.08, 38.87], [0.41, 0.71, 37.27], [-0.23, 2.54, 37.27], [5.54, 5.25, 35.67], [4.9, 7.08, 35.67], [0.4, 0.71, 34.07], [2.34, 0.72, 34.08], [5.54, 5.26, 32.51], [4.9, 7.08, 32.46], [0.4, 0.72, 30.83], [2.33, 0.7, 30.91], [5.68, 5.38, 29.54], [4.88, 7.04, 29.24]], "largest_force_eV_per_A": 0.042}, "notes_on_the_results": {"warnings": ["r²SCAN all but closes ZnSnSb₂'s gap, so its edges are less sure."]}, "run_times": ["structure search with the learned potential PET-MAD and D3 (136 atoms): 435 s on 16 vCPUs (AMD EPYC).", "r²SCAN+rVV10 potentials and edges of a bulk crystal in our DFT code, 2 runs (2 to 8 atoms): 6 to 10 s each on 16 vCPUs (AMD EPYC).", "HSE06 band edges of a bulk crystal in our DFT code, 2 runs (2 to 8 atoms): 4 to 34 s each on 16 vCPUs (AMD EPYC, Intel Xeon).", "r²SCAN+rVV10 relaxation of a slab in our DFT code, 3 runs (40 to 136 atoms): 47 to 287 s each on 16 vCPUs (Intel Xeon).", "r²SCAN+rVV10 single point of a slab in our DFT code, 3 runs (40 to 136 atoms): 41 to 447 s each on 16 vCPUs (Intel Xeon)."]}